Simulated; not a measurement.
{"material": "I4₁/amd ScVO₄(101) on Pa-3 PtP₂(110)", "family": "junctions of semiconductors and insulators", "design": {"substrate": "PtP2", "film": "ScVO4", "fit": 1}, "method": "One abrupt interface between two stoichiometric slabs in vacuum, at 0 K, with the film strained to the substrate. Indices are on the axes of each space group's standard setting. Each crystal was relaxed beforehand in r²SCAN+rVV10 in VASP. The learned potential PET-MAD ranked its faces and endings, and with D3 chose the arrangement, and but for magnetic metals and some other magnets set the film's thinning and inner displacements and each slab's far face, which DFT holds as they are. r²SCAN+rVV10 in our DFT code (PAW, 480 eV, dipole correction) relaxed up to 6 Å on each side of the interface, and the same atoms of each slab alone, for up to three pairs of endings. The values are those of the pair with the highest work of separation less the cost of its two cuts, which is the potential's less what the bare slabs gain in DFT. Band edges are those of the unstrained bulk crystals in HSE06, plus any spin–orbit shift from r²SCAN in VASP, lined up by the atoms' potentials in each slab's middle, and followed to the interface along any field there.", "check_against_measurements": {"summary": "The valence offsets were compared with published measurements on 103 pairs, whatever face was measured, and the conduction offsets on 40, many of them derived from measured gaps. They were 0.91 and 0.93 eV off (root mean square). Half of the valence offsets were within 0.38 eV, but 19 missed by over 1 eV, and the worst by 3.9 eV. Sorted afterwards, those with a face that is said to be made neutral by a partly filled plane, or with a warning of a field, did no better than predicting no change, and those with a gap of over 6 eV were about 1.2 eV off. The work and the dipole are unchecked. About a fifth of the library was added after this comparison: most of its magnets, ordered alloys and semimetals, every crystal of over 24 atoms, and those with Pr, Nd or a noble gas.", "properties": {"valence offset": {"bar": "missed, with a mean error in a change of 0.92 eV, against a bar of 0.35 and 1.76 for predicting no change", "least_change_taken_as_resolved": "0.95 eV"}, "conduction offset": {"bar": "missed, with a mean error in a change of 0.70 eV, against a bar of 0.35 and 1.42 for predicting no change", "least_change_taken_as_resolved": "0.95 eV"}}}, "warnings": ["Nothing tests how far the two crystals would react in time, or whether this interface could be grown. Other faces, endings or oxygen contents can give very different values."], "caution": "Some of these results are doubtful; see the notes after them.", "substrate": {"formula": "PtP2", "space_group": "Pa-3", "lattice_lengths_A": [5.713, 5.713, 5.713], "face": "(110)", "cells_in_the_ending": 1, "outer_planes_before_relaxing": "P, Pt₂P₂ at 0.9 Å, P₂ at 1.9 Å, Pt₂P₂ at 2.9 Å (the cut goes through a plane of P₂, and leaves it partly filled, with P)", "on_the_relaxed_bare_face": "each element's outermost atom lies at a depth of 0.0 Å for P and 1.0 Å for Pt", "hse06_gap_eV": 1.76, "r2scan_rvv10_gap_without_spin_orbit_coupling_eV": 1.41, "spin_orbit_coupling_included": true, "bare_ionisation_energy_eV": 5.85, "bare_electron_affinity_eV": 4.09}, "film": {"formula": "ScVO4", "space_group": "I4_1/amd", "lattice_lengths_A": [6.775, 6.775, 6.118], "face": "(101)", "cells_in_the_ending": 1, "outer_planes_before_relaxing": "Sc, O₃ at 0.4 Å, VO at 1.1 Å, VO at 2.3 Å", "on_the_relaxed_bare_face": "each element's outermost atom lies at a depth of 0.0 Å for O, 0.3 Å for Sc and 0.8 Å for V", "note": "The lattice lengths are the unstrained crystal's, and the bare levels the strained film's.", "hse06_gap_eV": 4.14, "r2scan_rvv10_gap_without_spin_orbit_coupling_eV": 2.99, "spin_orbit_coupling_included": false, "bare_ionisation_energy_eV": 7.58, "bare_electron_affinity_eV": 3.44}, "fit": "3 cells of ScVO₄(101) on 2 of PtP₂(110), with [1-1-1] along [001], in 92.3 Å² and 276 atoms; the film is strained by +2.2% and −2.6% in the plane and −0.1% along its normal", "values": {"valence_offset_eV": -2.7, "conduction_offset_eV": -0.32, "work_of_separation_J_per_m2": 0.58, "shortest_distance_across_A": 1.61, "interface_dipole_eV": -0.97, "alignment": "staggered (type II), with the lower conduction edge in ScVO₄ and the higher valence edge in PtP₂"}, "standard_errors": {}, "definitions": {"valence_offset_eV": "The film's valence edge less the substrate's.", "conduction_offset_eV": "The film's conduction edge less the substrate's.", "work_of_separation_J_per_m2": "The energy to part the interface into two relaxed slabs, with the film still strained.", "shortest_distance_across_A": "The shortest distance between an atom of the substrate and one of the film.", "interface_dipole_eV": "How far joining raises the film's levels against the substrate's, from where a common vacuum level puts them."}, "search": ["the learned potential PET-MAD, with D3's dispersion, relaxed 32 placings, and has a work of separation of 0.80 J/m² for this one", "PtP₂ ends, before relaxing and in one cell of its face, in P, Pt₂P₂ at 0.9 Å, P₂ at 1.9 Å, Pt₂P₂ at 2.9 Å (the cut goes through a plane of P₂, and leaves it partly filled, with P)", "ScVO₄ ends, before relaxing and in one cell of its face, in Sc, O₃ at 0.4 Å, VO at 1.1 Å, VO at 2.3 Å"], "other_endings": [], "bonding": "shortest distance across 1.61 Å (O–P, the film's atom first); contacts within 1.17 times their covalent radii and 0.7 Å of both atoms' shortest: O–P 1.1 per nm² at 1.61 Å, O–Pt 2.2 per nm² at 2.26–2.28 Å, Sc–P 3.2 per nm² at 2.62–2.85 Å, Sc–Pt 2.2 per nm² at 2.93–3.44 Å", "structure": {"cell_A": [[5.713, 0.0, 0.0], [0.0, 16.158, 0.0], [0.0, 0.0, 53.76]], "symbols": "P Pt Pt P P P P Pt Pt P P P P Pt Pt P P P P Pt Pt P P P P Pt Pt P P P P Pt Pt P P P P Pt Pt P P P P Pt Pt P P P P Pt Pt P P P P Pt Pt P P P P Pt Pt P P P P Pt Pt P P P P Pt Pt P P P P Pt Pt P P P P Pt Pt P P P P Pt Pt P P P P Pt Pt P P P P Pt Pt P P P P Pt Pt P P P P Pt Pt P P P P Pt Pt P P P P Pt Pt P P P Sc O O O O V V O O O O Sc Sc O O O O V V O O O O Sc Sc O O O O V V O O O O Sc Sc O O O O V V O O O O Sc Sc O O O O V V O O O O Sc Sc O O O O V V O O O O Sc Sc O O O O V V O O O O Sc Sc O O O O V V O O O O Sc Sc O O O O V V O O O O Sc Sc O O O O V V O O O O Sc Sc O O O O V V O O O O Sc Sc O O O O V V O O O O Sc", "substrate_atoms": 132, "positions_from_the_learned_potential_A": [[3.56, 0.91, 6.88], [0.05, 3.97, 7.88], [5.61, 0.21, 7.85], [2.21, 4.77, 7.59], [3.59, 3.02, 7.82], [2.2, 0.08, 8.48], [5.08, 6.11, 8.66], [2.84, 2.01, 9.86], [2.87, 6.04, 9.61], [5.06, 1.16, 9.83], [0.66, 2.87, 9.76], [0.62, 6.07, 10.5], [3.48, 4.07, 10.85], [5.71, 16.13, 11.75], [5.71, 4.06, 11.72], [2.22, 0.84, 11.78], [3.48, 7.16, 11.71], [2.23, 4.04, 12.63], [5.08, 2.02, 12.87], [2.86, 6.06, 13.76], [2.86, 2.02, 13.76], [5.08, 5.17, 13.76], [0.63, 6.95, 13.76], [0.63, 2.02, 14.65], [3.48, 0.0, 14.89], [0.0, 4.04, 15.78], [0.0, 0.0, 15.78], [2.23, 4.93, 15.78], [3.48, 3.15, 15.78], [2.23, 0.0, 16.67], [5.08, 6.06, 16.91], [2.86, 2.02, 17.8], [2.86, 6.06, 17.8], [5.08, 1.13, 17.8], [0.63, 2.91, 17.8], [0.63, 6.06, 18.68], [3.48, 4.04, 18.93], [0.0, 0.0, 19.82], [0.0, 4.04, 19.82], [2.23, 0.89, 19.82], [3.48, 7.19, 19.82], [2.23, 4.04, 20.7], [5.08, 2.02, 20.95], [2.86, 6.06, 21.84], [2.86, 2.02, 21.84], [5.08, 5.17, 21.84], [0.63, 6.95, 21.84], [0.63, 2.02, 22.72], [3.48, 0.0, 22.97], [0.0, 4.06, 23.84], [0.0, 16.14, 23.87], [2.24, 4.96, 23.87], [3.5, 3.2, 23.79], [2.23, 16.11, 24.74], [5.11, 6.05, 25.06], [2.88, 2.01, 25.69], [2.84, 6.06, 25.95], [5.07, 1.18, 25.81], [0.64, 2.91, 25.78], [0.63, 6.0, 26.9], [3.54, 3.94, 27.01], [5.7, 0.08, 27.69], [0.09, 3.79, 27.81], [2.16, 0.97, 27.69], [3.52, 7.32, 27.94], [2.21, 3.07, 28.53], [3.56, 8.99, 6.88], [0.05, 12.05, 7.88], [5.61, 8.29, 7.85], [2.21, 12.85, 7.59], [3.59, 11.1, 7.82], [2.2, 8.16, 8.48], [5.08, 14.19, 8.66], [2.84, 10.09, 9.86], [2.87, 14.12, 9.61], [5.06, 9.24, 9.83], [0.66, 10.95, 9.76], [0.62, 14.15, 10.5], [3.48, 12.15, 10.85], [5.71, 8.06, 11.75], [5.71, 12.14, 11.72], [2.22, 8.92, 11.78], [3.48, 15.24, 11.71], [2.23, 12.12, 12.63], [5.08, 10.1, 12.87], [2.86, 14.14, 13.76], [2.86, 10.1, 13.76], [5.08, 13.25, 13.76], [0.63, 15.03, 13.76], [0.63, 10.1, 14.65], [3.48, 8.08, 14.89], [0.0, 12.12, 15.78], [0.0, 8.08, 15.78], [2.23, 13.01, 15.78], [3.48, 11.23, 15.78], [2.23, 8.08, 16.67], [5.08, 14.14, 16.91], [2.86, 10.1, 17.8], [2.86, 14.14, 17.8], [5.08, 9.21, 17.8], [0.63, 10.99, 17.8], [0.63, 14.14, 18.68], [3.48, 12.12, 18.93], [0.0, 8.08, 19.82], [0.0, 12.12, 19.82], [2.23, 8.97, 19.82], [3.48, 15.27, 19.82], [2.23, 12.12, 20.7], [5.08, 10.1, 20.95], [2.86, 14.14, 21.84], [2.86, 10.1, 21.84], [5.08, 13.25, 21.84], [0.63, 15.03, 21.84], [0.63, 10.1, 22.72], [3.48, 8.08, 22.97], [5.7, 12.14, 23.87], [5.71, 8.08, 23.87], [2.23, 13.03, 23.89], [3.48, 11.27, 23.83], [2.23, 8.07, 24.74], [5.09, 14.12, 25.11], [2.83, 10.15, 25.81], [2.84, 14.14, 25.99], [5.04, 9.27, 25.83], [0.61, 11.01, 25.83], [0.63, 14.1, 26.96], [3.49, 12.06, 27.13], [5.69, 8.12, 27.7], [0.0, 11.85, 27.88], [2.13, 9.04, 27.74], [3.57, 15.41, 27.97], [2.09, 11.3, 28.7], [5.41, 1.65, 46.57], [3.97, 0.27, 46.88], [2.42, 14.22, 46.87], [5.5, 13.7, 46.32], [1.27, 0.53, 46.05], [2.69, 15.68, 46.06], [5.61, 13.62, 44.69], [5.13, 1.84, 44.58], [2.94, 15.52, 44.37], [2.32, 2.23, 43.91], [0.02, 15.12, 43.9], [0.92, 0.78, 43.57], [3.93, 14.82, 42.54], [0.56, 2.63, 42.16], [4.8, 0.5, 42.15], [1.93, 0.05, 41.91], [5.42, 13.72, 41.39], [4.93, 1.99, 41.33], [2.19, 16.04, 40.25], [3.6, 15.08, 40.19], [5.18, 1.82, 39.67], [0.83, 15.43, 39.41], [2.33, 1.34, 39.37], [5.07, 14.0, 39.07], [0.53, 1.06, 37.98], [4.77, 15.78, 37.64], [3.26, 13.73, 37.67], [4.22, 2.47, 37.37], [1.99, 16.14, 36.85], [3.41, 15.18, 36.8], [4.48, 2.3, 35.71], [0.18, 1.34, 35.65], [3.63, 14.97, 35.12], [3.13, 1.66, 34.91], [0.79, 14.53, 34.84], [1.64, 0.26, 34.59], [4.73, 14.23, 33.5], [1.36, 2.02, 33.17], [5.49, 16.1, 33.16], [2.5, 15.64, 32.8], [4.33, 2.51, 32.54], [5.68, 1.44, 32.37], [2.83, 15.53, 31.16], [4.3, 14.57, 31.24], [0.03, 1.41, 30.72], [1.57, 14.77, 30.28], [3.06, 0.9, 30.53], [3.9, 2.75, 30.55], [1.6, 12.42, 46.57], [0.17, 11.05, 46.88], [4.32, 8.84, 46.87], [1.69, 8.32, 46.32], [3.17, 11.3, 46.05], [4.6, 10.3, 46.06], [1.8, 8.23, 44.69], [1.32, 12.61, 44.58], [4.85, 10.13, 44.37], [4.23, 13.01, 43.91], [1.92, 9.74, 43.9], [2.83, 11.55, 43.57], [0.12, 9.44, 42.54], [2.47, 13.4, 42.16], [0.99, 11.28, 42.15], [3.84, 10.82, 41.91], [1.61, 8.33, 41.39], [1.12, 12.76, 41.33], [4.09, 10.65, 40.25], [5.51, 9.7, 40.19], [1.38, 12.59, 39.67], [2.73, 10.05, 39.41], [4.24, 12.11, 39.37], [1.26, 8.61, 39.07], [2.44, 11.83, 37.98], [0.97, 10.4, 37.64], [5.17, 8.34, 37.67], [0.42, 13.24, 37.37], [3.9, 10.75, 36.85], [5.32, 9.8, 36.8], [0.67, 13.07, 35.71], [2.09, 12.12, 35.65], [5.49, 9.69, 35.1], [5.03, 12.46, 34.81], [2.65, 9.19, 34.86], [3.64, 10.97, 34.51], [0.87, 8.88, 33.52], [3.27, 12.76, 32.92], [1.83, 10.69, 32.9], [4.78, 10.33, 32.65], [0.6, 13.06, 32.21], [2.0, 12.1, 32.04], [4.97, 10.16, 30.96], [0.62, 9.17, 30.73], [2.26, 11.89, 30.19], [3.63, 9.4, 30.35], [5.13, 11.7, 30.05], [5.68, 13.66, 30.23], [3.5, 7.03, 46.57], [2.07, 5.66, 46.88], [0.52, 3.45, 46.87], [3.59, 2.93, 46.32], [5.08, 5.91, 46.05], [0.79, 4.91, 46.06], [3.7, 2.85, 44.69], [3.23, 7.22, 44.58], [1.04, 4.74, 44.37], [0.42, 7.62, 43.91], [3.83, 4.35, 43.9], [4.73, 6.16, 43.57], [2.02, 4.05, 42.54], [4.37, 8.01, 42.16], [2.9, 5.89, 42.15], [0.03, 5.44, 41.91], [3.51, 2.95, 41.39], [3.03, 7.38, 41.33], [0.28, 5.27, 40.25], [1.7, 4.31, 40.19], [3.28, 7.21, 39.67], [4.64, 4.66, 39.41], [0.43, 6.72, 39.37], [3.17, 3.23, 39.07], [4.34, 6.44, 37.98], [2.87, 5.01, 37.64], [1.36, 2.95, 37.67], [2.32, 7.86, 37.37], [0.09, 5.36, 36.85], [1.51, 4.41, 36.8], [2.58, 7.68, 35.71], [3.99, 6.73, 35.65], [1.63, 4.26, 35.1], [1.22, 7.06, 34.9], [4.56, 3.8, 34.92], [5.45, 5.63, 34.59], [2.79, 3.48, 33.56], [5.13, 7.51, 33.21], [3.5, 5.41, 33.33], [0.36, 5.02, 32.6], [2.32, 7.87, 32.42], [3.74, 6.85, 32.46], [0.89, 4.74, 31.05], [2.36, 3.84, 31.39], [3.92, 6.62, 30.84], [5.36, 4.04, 29.97], [1.22, 6.16, 30.24], [2.23, 7.88, 30.33]], "relaxed_positions_A": [[3.56, 0.91, 6.88], [0.05, 3.97, 7.88], [5.61, 0.21, 7.85], [2.21, 4.77, 7.59], [3.59, 3.02, 7.82], [2.2, 0.08, 8.48], [5.08, 6.11, 8.66], [2.84, 2.01, 9.86], [2.87, 6.04, 9.61], [5.06, 1.16, 9.83], [0.66, 2.87, 9.76], [0.62, 6.07, 10.5], [3.48, 4.07, 10.85], [5.71, 16.13, 11.75], [5.71, 4.06, 11.72], [2.22, 0.84, 11.78], [3.48, 7.16, 11.71], [2.23, 4.04, 12.63], [5.08, 2.02, 12.87], [2.86, 6.06, 13.76], [2.86, 2.02, 13.76], [5.08, 5.17, 13.76], [0.63, 6.95, 13.76], [0.63, 2.02, 14.65], [3.48, 0.0, 14.89], [0.0, 4.04, 15.78], [0.0, 0.0, 15.78], [2.23, 4.93, 15.78], [3.48, 3.15, 15.78], [2.23, 0.0, 16.67], [5.08, 6.06, 16.91], [2.86, 2.02, 17.8], [2.86, 6.06, 17.8], [5.08, 1.13, 17.8], [0.63, 2.91, 17.8], [0.63, 6.06, 18.68], [3.48, 4.04, 18.93], [0.0, 0.0, 19.82], [0.0, 4.04, 19.82], [2.23, 0.89, 19.82], [3.48, 7.19, 19.82], [2.23, 4.04, 20.7], [5.08, 2.02, 20.95], [2.86, 6.06, 21.84], [2.86, 2.02, 21.84], [5.08, 5.17, 21.84], [0.63, 6.95, 21.84], [0.63, 2.02, 22.72], [3.48, 0.0, 22.97], [-0.0, 4.07, 23.85], [0.0, 16.13, 23.87], [2.23, 4.96, 23.88], [3.49, 3.19, 23.79], [2.23, 16.12, 24.74], [5.11, 6.05, 25.09], [2.86, 2.01, 25.71], [2.85, 6.07, 25.95], [5.05, 1.17, 25.82], [0.63, 2.89, 25.78], [0.67, 5.96, 26.95], [3.55, 3.95, 27.01], [5.74, 0.14, 27.71], [0.09, 3.75, 27.81], [2.2, 0.99, 27.74], [3.53, 7.31, 27.94], [2.25, 3.1, 28.55], [3.56, 8.99, 6.88], [0.05, 12.05, 7.88], [5.61, 8.29, 7.85], [2.21, 12.85, 7.59], [3.59, 11.1, 7.82], [2.2, 8.16, 8.48], [5.08, 14.19, 8.66], [2.84, 10.09, 9.86], [2.87, 14.12, 9.61], [5.06, 9.24, 9.83], [0.66, 10.95, 9.76], [0.62, 14.15, 10.5], [3.48, 12.15, 10.85], [5.71, 8.06, 11.75], [5.71, 12.14, 11.72], [2.22, 8.92, 11.78], [3.48, 15.24, 11.71], [2.23, 12.12, 12.63], [5.08, 10.1, 12.87], [2.86, 14.14, 13.76], [2.86, 10.1, 13.76], [5.08, 13.25, 13.76], [0.63, 15.03, 13.76], [0.63, 10.1, 14.65], [3.48, 8.08, 14.89], [0.0, 12.12, 15.78], [0.0, 8.08, 15.78], [2.23, 13.01, 15.78], [3.48, 11.23, 15.78], [2.23, 8.08, 16.67], [5.08, 14.14, 16.91], [2.86, 10.1, 17.8], [2.86, 14.14, 17.8], [5.08, 9.21, 17.8], [0.63, 10.99, 17.8], [0.63, 14.14, 18.68], [3.48, 12.12, 18.93], [0.0, 8.08, 19.82], [0.0, 12.12, 19.82], [2.23, 8.97, 19.82], [3.48, 15.27, 19.82], [2.23, 12.12, 20.7], [5.08, 10.1, 20.95], [2.86, 14.14, 21.84], [2.86, 10.1, 21.84], [5.08, 13.25, 21.84], [0.63, 15.03, 21.84], [0.63, 10.1, 22.72], [3.48, 8.08, 22.97], [5.7, 12.15, 23.87], [5.71, 8.07, 23.88], [2.23, 13.05, 23.9], [3.48, 11.27, 23.83], [2.22, 8.07, 24.75], [5.1, 14.13, 25.12], [2.82, 10.15, 25.8], [2.86, 14.16, 26.0], [5.03, 9.26, 25.87], [0.6, 11.0, 25.83], [0.65, 14.12, 26.98], [3.51, 12.08, 27.12], [5.71, 8.07, 27.72], [0.01, 11.9, 27.88], [2.15, 9.04, 27.74], [3.62, 15.43, 27.99], [2.11, 11.32, 28.69], [5.41, 1.63, 46.57], [3.97, 0.25, 46.88], [2.42, 14.2, 46.87], [5.5, 13.68, 46.32], [1.27, 0.51, 46.05], [2.69, 15.66, 46.06], [5.61, 13.6, 44.69], [5.13, 1.82, 44.58], [2.94, 15.5, 44.37], [2.32, 2.21, 43.91], [0.02, 15.1, 43.9], [0.92, 0.76, 43.57], [3.93, 14.8, 42.54], [0.56, 2.6, 42.16], [4.8, 0.48, 42.15], [1.93, 0.03, 41.91], [5.42, 13.7, 41.38], [4.93, 1.97, 41.33], [2.19, 16.02, 40.25], [3.6, 15.06, 40.19], [5.18, 1.8, 39.67], [0.83, 15.41, 39.4], [2.33, 1.31, 39.37], [5.07, 13.98, 39.07], [0.53, 1.04, 37.98], [4.77, 15.76, 37.64], [3.26, 13.71, 37.66], [4.22, 2.45, 37.37], [1.99, 16.12, 36.85], [3.41, 15.16, 36.8], [4.48, 2.28, 35.71], [0.18, 1.32, 35.65], [3.64, 14.94, 35.13], [3.13, 1.63, 34.92], [0.8, 14.51, 34.86], [1.63, 0.24, 34.56], [4.75, 14.19, 33.47], [1.37, 1.99, 33.16], [5.49, 16.08, 33.21], [2.49, 15.61, 32.8], [4.35, 2.49, 32.56], [5.69, 1.4, 32.37], [2.83, 15.51, 31.16], [4.33, 14.56, 31.3], [0.02, 1.33, 30.72], [1.6, 14.71, 30.29], [3.01, 0.89, 30.55], [3.92, 2.71, 30.54], [1.6, 12.4, 46.57], [0.16, 11.02, 46.88], [4.32, 8.82, 46.87], [1.69, 8.3, 46.32], [3.17, 11.28, 46.05], [4.6, 10.28, 46.06], [1.8, 8.21, 44.69], [1.32, 12.59, 44.58], [4.85, 10.11, 44.37], [4.23, 12.99, 43.91], [1.92, 9.72, 43.9], [2.83, 11.53, 43.57], [0.12, 9.41, 42.54], [2.47, 13.38, 42.16], [0.99, 11.26, 42.15], [3.84, 10.8, 41.91], [1.61, 8.31, 41.38], [1.12, 12.74, 41.33], [4.09, 10.63, 40.25], [5.51, 9.68, 40.19], [1.38, 12.57, 39.67], [2.73, 10.03, 39.4], [4.24, 12.09, 39.37], [1.26, 8.59, 39.07], [2.44, 11.81, 37.98], [0.97, 10.38, 37.64], [5.17, 8.32, 37.66], [0.41, 13.22, 37.37], [3.9, 10.73, 36.85], [5.32, 9.78, 36.8], [0.67, 13.05, 35.71], [2.09, 12.1, 35.65], [5.51, 9.64, 35.11], [5.04, 12.43, 34.83], [2.66, 9.17, 34.87], [3.61, 10.97, 34.45], [0.87, 8.89, 33.49], [3.29, 12.74, 32.95], [1.85, 10.68, 32.95], [4.77, 10.31, 32.67], [0.59, 13.06, 32.23], [2.0, 12.1, 32.05], [4.98, 10.15, 30.98], [0.65, 9.16, 30.83], [2.26, 11.84, 30.21], [3.66, 9.36, 30.33], [5.16, 11.68, 30.08], [5.67, 13.65, 30.23], [3.5, 7.01, 46.57], [2.07, 5.64, 46.88], [0.52, 3.43, 46.87], [3.59, 2.91, 46.32], [5.08, 5.89, 46.05], [0.79, 4.89, 46.06], [3.7, 2.83, 44.69], [3.23, 7.2, 44.58], [1.04, 4.72, 44.37], [0.42, 7.6, 43.91], [3.83, 4.33, 43.9], [4.73, 6.14, 43.57], [2.02, 4.03, 42.54], [4.37, 7.99, 42.16], [2.9, 5.87, 42.15], [0.03, 5.42, 41.91], [3.51, 2.92, 41.38], [3.03, 7.36, 41.33], [0.28, 5.24, 40.25], [1.7, 4.29, 40.19], [3.28, 7.18, 39.67], [4.64, 4.64, 39.4], [0.43, 6.7, 39.37], [3.17, 3.21, 39.07], [4.34, 6.42, 37.98], [2.87, 4.99, 37.64], [1.36, 2.93, 37.66], [2.32, 7.84, 37.37], [0.09, 5.34, 36.85], [1.51, 4.39, 36.8], [2.58, 7.66, 35.71], [3.99, 6.71, 35.65], [1.65, 4.22, 35.11], [1.23, 7.02, 34.91], [4.56, 3.78, 34.94], [5.44, 5.62, 34.56], [2.79, 3.47, 33.54], [5.15, 7.48, 33.19], [3.53, 5.4, 33.34], [0.39, 4.96, 32.65], [2.35, 7.85, 32.43], [3.76, 6.83, 32.45], [0.92, 4.7, 31.08], [2.41, 3.81, 31.44], [3.94, 6.59, 30.84], [5.4, 3.99, 30.02], [1.25, 6.14, 30.31], [2.23, 7.87, 30.34]], "largest_force_eV_per_A": 0.059}, "notes_on_the_results": {"warnings": ["Alone, the slab of PtP₂ has states deep in its gap, as a face that isn't fully reconstructed does. Its bare levels, the dipole and the work may therefore be far from a real surface's, and so may the line-up where the crystals hardly bond.", "Alone, the slab of ScVO₄ carries a field, by which its bare levels were moved 0.14 eV.", "The joined cell has next to no gap in r²SCAN, so the offsets depend on how the states there are filled."]}, "run_times": ["structure search with the learned potential PET-MAD and D3 (276 atoms): 1,109 s on 16 vCPUs (AMD EPYC).", "r²SCAN+rVV10 potentials and edges of a bulk crystal in our DFT code, 2 runs (12 atoms): 4 to 7 s each on 16 vCPUs (AMD EPYC).", "HSE06 band edges of a bulk crystal in our DFT code, 2 runs (12 atoms): 7 to 10 s each on 16 vCPUs (AMD EPYC).", "r²SCAN+rVV10 relaxation of a slab in our DFT code, 3 runs (132 to 276 atoms): 253 to 1,619 s each on 16 vCPUs (AMD EPYC, Intel Xeon).", "r²SCAN+rVV10 single point of a slab in our DFT code, 3 runs (132 to 276 atoms): 78 to 588 s each on 16 vCPUs (AMD EPYC, Intel Xeon)."]}